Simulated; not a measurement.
{"formula": "La2O2(SeO3)", "space_group": "Pc", "property": "elastic stiffness", "method": {"name": "r²SCAN, from the stresses under small strains with the atoms relaxed, at 0 K", "program": "dft", "known_error": "In our tests of r²SCAN on semiconductors and insulators without moments, the bulk modulus was typically 6% from the measured one (167 crystals), and the shear modulus 4%, mostly too high (57)."}, "notes": ["The remaining notes are on the crystal's structure and ground state.", "The gap in r²SCAN is typically 20 to 30% too narrow, by our tests."], "caution": "Some of these results are doubtful; see the notes after them.", "values": {"bulk_modulus_GPa": null, "shear_modulus_GPa": null, "young_modulus_GPa": null, "poisson_ratio": null, "elastically_stable": null, "elastic_constants_GPa": null, "density_g_per_cm3": 5.35}, "structure": {"cell": {"a": 8.858, "b": 11.278, "c": 5.719, "beta": 108.39}, "sites": [["La", "2a", 0, 0.1097, 0], ["La", "2a", 0.338, 0.1154, 0.6548], ["La", "2a", 0.6402, 0.3838, 0.8163], ["La", "2a", 0.6615, 0.111, 0.3373], ["Se", "2a", 0.3237, 0.3697, 0.1417], ["Se", "2a", 0.9628, 0.3645, 0.4531], ["O", "2a", 0.0286, 0.2518, 0.6532], ["O", "2a", 0.1654, 0.0007, 0.8298], ["O", "2a", 0.2466, 0.261, 0.2734], ["O", "2a", 0.4498, 0.2902, 0.0253], ["O", "2a", 0.4567, 0.4427, 0.3846], ["O", "2a", 0.4938, 0.0119, 0.9921], ["O", "2a", 0.6073, 0.2129, 0.6736], ["O", "2a", 0.8197, 0.4312, 0.5529], ["O", "2a", 0.8339, 0.0018, 0.1665], ["O", "2a", 0.8457, 0.2883, 0.1967]], "relaxed_in": "r²SCAN", "starting_structure": "a guess, made by putting other elements into another crystal's structure, and relaxing or resizing it with learned potentials"}, "ground_state": {"method": "r²SCAN", "program": "dft", "energy_above_hull_meV_per_atom": 8, "magnetic_order": "none"}, "notes_on_the_results": {"notes": ["A strain of about 1% moves atoms by up to 0.16 Å, too far for the stresses to be taken as linear in it, so there are no reliable elastic constants. The crystal is very soft along that motion, or unstable. Atoms of the site O1, counting that element's sites in the structure's order, move furthest, one of them roughly along a, under the strain ε₂ = +1%, ε₄ = −1.5% (x along a and y in the plane of a and b).", "A linear fit to the stresses all the same gives, in GPa, C₁₁ = 81.6, C₁₂ = 15.1, C₁₃ = 28.1, C₂₂ = 78.4, C₂₃ = 29.6, C₃₃ = 122, C₄₄ = 29.1, C₅₅ = 36.7, C₆₆ = 24.0, C₁₅ = −9.6, C₂₅ = −6.4, C₃₅ = −10.1, C₄₆ = −8.7 (atoms relaxed under strains of about 1%, x along a and y in the plane of a and b). Hill's mean of those gives a bulk modulus of 45.0 GPa and a shear modulus of 30.4 GPa. These numbers may be far off, and don't count as results.", "The remaining notes are on the crystal's structure and ground state.", "The crystal lies 8 meV per atom above another structure of this formula, one from our own calculations in space group Cmc2_1."]}, "run_times": {"this_property": ["r²SCAN relaxation in a fixed cell for the elastic constants, 8 runs (32 atoms, 40 k-points): from 53 s (6 steps) to 3.0 min (8 steps) on 16 vCPUs, summing to 13 min."]}}